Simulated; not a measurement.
{"series": "Adsorption of the hydrides of C, N, O and F on hydroxylated monoclinic ZrO₂(-111), with 4.5 bridging OH per nm², beyond DFT", "what_changes": "the element", "about": "These values are gathered from the members' own records, and the series may have further members that aren't given here. A pair of members is compared in the methods that have both. The methods disagree on it if two put it in opposite orders, each by more than any stated margin, and it's otherwise too close to tell if one is within that margin. Signs are counted likewise. A percentage is null where the mean size is within the margin. Agreement between methods doesn't show that they're right.", "quantities": [{"quantity": "adsorption energy, in eV", "methods_and_checks": ["Plane-wave PAW DFT, with one adsorbate in a periodic slab's cell. A learned potential proposed the poses, r²SCAN+rVV10 relaxed the best, and the other functionals took its lowest structure, which they relaxed again on metals and left as it was elsewhere, so another form may be lower in them. Each value is for the lowest structure found in which the adsorbate stays whole, counted from the clean slab and the free adsorbate, and is negative for binding. A member that reacted in every start, or in effect in its lowest structure, is missing. Reactions weren't searched for and no barrier was calculated, so a member with no remark on a lower product may be only metastable too. Members can also differ in their cell, as each one's coverage shows, and unlike surfaces in their slab's thickness and in how fully they're ended. The methods beyond DFT are single points on r²SCAN+rVV10's structures. The RPA takes the whole slab and PBEsol's orbitals, and rSE adds renormalised single excitations. A CCSD(T)-corrected value is RPA+rSE's on the slab, or failing that r²SCAN+rVV10's, plus CCSD(T)'s difference from it on a capped cluster."], "members": [{"member": "CH4", "note": "0.8 per nm²; C partly bonded to the surface's Zr at 3.19 Å; in r²SCAN+rVV10 its class is unchecked against measurements; in RPA+rSE its class is unchecked against measurements", "RPA+rSE": -0.26, "RPA": -0.18, "r²SCAN+rVV10": -0.28, "rev-vdW-DF2": -0.21, "RPBE-D3": -0.24, "HSE06-D3": -0.31, "ωB97M-V": -0.3}, {"member": "NH3", "note": "0.8 per nm²; N bonded to the surface's Zr at 2.40 Å, hydrogen-bonded, with 1 Zr–O bond of the slab opened; in r²SCAN+rVV10 its class is unchecked against measurements; in RPA+rSE its class is unchecked against measurements", "RPA+rSE": -1.19, "RPA": -1.17, "r²SCAN+rVV10": -1.26, "rev-vdW-DF2": -1.18, "RPBE-D3": -1.2, "HSE06-D3": -1.32, "ωB97M-V": -1.26}, {"member": "H2O", "note": "0.8 per nm²; O bonded to the surface's Zr at 2.26 Å, hydrogen-bonded, with 1 Zr–O bond of the slab opened; in r²SCAN+rVV10 its class is unchecked against measurements; in RPA+rSE its class is unchecked against measurements", "RPA+rSE": -1.07, "RPA": -1.03, "r²SCAN+rVV10": -1.23, "rev-vdW-DF2": -1.09, "RPBE-D3": -1.0, "HSE06-D3": -1.21, "ωB97M-V": -1.15}, {"member": "HF", "note": "0.8 per nm²; F bonded to the surface's Zr at 2.26 Å, hydrogen-bonded; the search also met a lower product of a reaction, at -1.77 eV in r²SCAN+rVV10; in r²SCAN+rVV10 its class is unchecked against measurements; in RPA+rSE its class is unchecked against measurements", "RPA+rSE": -0.88, "RPA": -0.71, "r²SCAN+rVV10": -0.99, "rev-vdW-DF2": -0.84, "RPBE-D3": -0.69, "HSE06-D3": -0.84, "ωB97M-V": -0.85}], "agreement": {"margin": 0.05, "all methods": {"on_each_member's_sign": {"agree": 4, "disagree": 0}, "on_each_pair's_order": {"agree": 5, "disagree": 0, "too_close_to_tell": 1}}, "RPA against RPA+rSE": {"on_each_member's_sign": {"agree": 4, "disagree": 0}, "on_each_pair's_order": {"agree": 6, "disagree": 0}, "mean_difference": 0.0775, "mean_absolute_difference_as_percent_of_the_mean_size": 9.1, "mean_absolute_difference_in_changes_between_members_as_percent_of_their_mean_size": 16.4}, "r²SCAN+rVV10 against RPA+rSE": {"on_each_member's_sign": {"agree": 4, "disagree": 0}, "on_each_pair's_order": {"agree": 5, "disagree": 0, "too_close_to_tell": 1}, "mean_difference": -0.09, "mean_absolute_difference_as_percent_of_the_mean_size": 10.6, "mean_absolute_difference_in_changes_between_members_as_percent_of_their_mean_size": 15.4}, "rev-vdW-DF2 against RPA+rSE": {"on_each_member's_sign": {"agree": 4, "disagree": 0}, "on_each_pair's_order": {"agree": 6, "disagree": 0}, "mean_difference": 0.02, "mean_absolute_difference_as_percent_of_the_mean_size": 3.5, "mean_absolute_difference_in_changes_between_members_as_percent_of_their_mean_size": 8.1}, "RPBE-D3 against RPA+rSE": {"on_each_member's_sign": {"agree": 4, "disagree": 0}, "on_each_pair's_order": {"agree": 6, "disagree": 0}, "mean_difference": 0.0675, "mean_absolute_difference_as_percent_of_the_mean_size": 8.5, "mean_absolute_difference_in_changes_between_members_as_percent_of_their_mean_size": 21.8}, "HSE06-D3 against RPA+rSE": {"on_each_member's_sign": {"agree": 4, "disagree": 0}, "on_each_pair's_order": {"agree": 6, "disagree": 0}, "mean_difference": -0.07, "mean_absolute_difference_as_percent_of_the_mean_size": 10.6, "mean_absolute_difference_in_changes_between_members_as_percent_of_their_mean_size": 20.8}, "ωB97M-V against RPA+rSE": {"on_each_member's_sign": {"agree": 4, "disagree": 0}, "on_each_pair's_order": {"agree": 6, "disagree": 0}, "mean_difference": -0.04, "mean_absolute_difference_as_percent_of_the_mean_size": 6.5, "mean_absolute_difference_in_changes_between_members_as_percent_of_their_mean_size": 12.1}}}]}